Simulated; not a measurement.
{"material": "amorphous Si₈₀La₂₀ oxide", "family": "silicate, aluminate and oxynitride glasses", "design": {"Al": 0, "Mg": 0, "Sr": 0, "La": 20, "Y": 0, "Sc": 0, "Ta": 0, "Ti": 0, "nitrogen": 0}, "nominal_atomic_percent": {"Si": 27.59, "La": 6.9, "O": 65.52}, "method": "One small cell of this glass, which a learned potential quenched from the melt. r²SCAN in the DFT code relaxed the atoms without spin, in a cell whose volume the potential had set, and HSE06 was run on the result. A gap lies between a cell's highest filled and lowest empty levels at Γ, so tail and defect states count. The formation energy is from the elements' crystals and O₂ and N₂ molecules, with no correction. The quench is many orders of magnitude faster than any real melt's, and the glass has no hydrogen or pores, so a deposited film may be denser or lighter. This composition may crystallise or unmix when it is really melted.", "check_against_measurements": "None of these values has been checked against measurements.", "atoms_in_the_cell": {"La": 6, "O": 53, "Si": 22}, "shows_crystalline_order": false, "formation_energy_ev_per_atom": -3.083, "r2scan_gap_ev": 4.774, "hse06_gap_ev": 5.934, "relaxation": {"converged": true, "steps": 16, "energy_change_ev": -0.457, "largest_force_left_ev_per_angstrom": 0.052}, "structure_from_the_learned_potential": {"cubic_cell_side_angstrom": 10.733, "positions_angstrom": {"La": [[10.157, 7.754, 5.859], [0.494, 4.035, 6.611], [5.615, 3.97, 10.076], [7.494, 8.338, 9.856], [10.278, 1.055, 8.954], [3.905, 3.158, 3.385]], "O": [[6.7, 1.655, 0.364], [10.068, 7.442, 3.629], [9.851, 9.963, 5.94], [2.559, 7.726, 1.845], [1.296, 0.702, 3.576], [2.516, 4.248, 2.095], [5.308, 10.591, 9.784], [9.717, 3.436, 8.687], [2.337, 4.652, 8.288], [5.12, 4.459, 4.78], [6.493, 1.794, 8.477], [1.4, 2.308, 8.198], [8.323, 7.635, 7.644], [9.304, 7.232, 1.028], [0.892, 10.193, 8.228], [5.031, 7.88, 2.689], [8.196, 2.697, 2.264], [7.516, 7.368, 3.015], [6.528, 9.677, 3.86], [4.833, 4.4, 7.451], [10.09, 6.023, 9.581], [10.64, 3.416, 1.835], [3.228, 9.703, 3.394], [3.562, 9.854, 7.907], [3.318, 8.921, 10.329], [8.038, 10.669, 9.544], [4.352, 5.768, 9.573], [1.377, 3.462, 10.501], [1.835, 8.531, 6.397], [10.624, 1.709, 5.55], [3.426, 1.285, 2.121], [3.221, 7.316, 4.467], [6.883, 9.118, 1.188], [9.321, 5.501, 6.595], [6.919, 3.301, 6.381], [0.815, 8.06, 10.586], [6.235, 0.816, 5.818], [7.751, 5.284, 8.784], [0.736, 5.713, 1.02], [3.787, 2.792, 9.572], [2.092, 2.833, 5.075], [2.186, 0.353, 6.048], [1.658, 10.129, 1.283], [6.685, 5.9, 6.412], [8.601, 4.256, 0.248], [5.514, 8.235, 8.912], [1.304, 6.114, 5.851], [8.37, 0.81, 4.361], [8.552, 1.302, 6.957], [8.912, 5.214, 2.697], [5.717, 3.569, 1.68], [3.584, 6.679, 7.066], [6.132, 1.448, 3.16]], "Si": [[9.138, 4.678, 9.493], [6.981, 1.794, 6.907], [1.445, 1.366, 5.046], [6.489, 8.573, 2.633], [8.001, 6.09, 7.316], [3.511, 8.134, 3.103], [6.78, 0.458, 4.296], [9.346, 0.678, 5.625], [2.113, 8.706, 0.621], [1.222, 4.184, 1.214], [4.403, 9.341, 9.2], [3.773, 5.479, 8.123], [2.306, 3.208, 9.186], [6.646, 0.726, 9.752], [9.12, 3.913, 1.795], [2.55, 7.123, 5.906], [8.982, 6.844, 2.64], [10.651, 6.779, 0.189], [2.436, 0.126, 2.538], [6.684, 2.309, 1.877], [2.106, 9.957, 7.215], [5.852, 4.534, 6.164]]}}, "structure_relaxed_by_dft": {"cubic_cell_side_angstrom": 10.733, "positions_angstrom": {"La": [[10.069, 7.936, 5.901], [0.355, 4.136, 6.42], [4.855, 4.037, 10.573], [7.544, 8.341, 9.872], [10.197, 1.008, 8.68], [3.916, 3.415, 3.52]], "O": [[6.612, 1.832, 0.162], [9.983, 7.43, 3.718], [9.802, 10.263, 6.568], [2.591, 7.767, 1.945], [1.388, 0.463, 3.72], [2.908, 4.089, 1.492], [5.389, 10.494, 9.822], [9.72, 3.619, 8.466], [2.25, 4.59, 8.0], [4.501, 4.824, 5.228], [6.369, 1.588, 8.227], [1.227, 2.314, 7.916], [8.253, 7.761, 7.546], [9.397, 7.119, 1.09], [1.111, 10.276, 8.494], [5.036, 7.588, 2.811], [8.415, 2.566, 2.029], [7.506, 7.017, 2.963], [6.632, 9.373, 3.867], [4.884, 4.725, 7.885], [10.238, 6.127, 9.556], [0.21, 3.342, 1.808], [3.541, 9.716, 3.375], [3.687, 9.781, 7.911], [3.363, 8.875, 10.356], [8.047, 0.008, 9.546], [3.641, 5.808, 9.832], [1.219, 3.506, 10.221], [1.751, 8.668, 6.471], [10.626, 1.714, 5.419], [3.492, 1.438, 2.481], [3.139, 7.407, 4.576], [6.816, 8.836, 1.214], [9.276, 5.664, 6.501], [6.349, 3.277, 6.231], [0.852, 8.131, 0.012], [6.272, 0.754, 5.528], [7.849, 5.491, 8.828], [0.887, 5.673, 1.014], [3.557, 2.671, 9.409], [2.084, 2.828, 4.958], [2.218, 0.451, 6.198], [1.914, 10.223, 1.343], [6.658, 5.89, 6.427], [8.943, 4.281, 0.198], [5.524, 8.078, 9.013], [1.173, 6.269, 5.898], [8.547, 0.369, 4.315], [8.425, 1.699, 6.639], [9.172, 5.047, 2.73], [5.872, 3.484, 1.962], [3.424, 6.83, 7.228], [6.471, 1.071, 2.846]], "Si": [[9.24, 4.796, 9.416], [6.785, 1.813, 6.68], [1.488, 1.346, 5.069], [6.503, 8.256, 2.659], [7.971, 6.19, 7.302], [3.57, 8.114, 3.196], [6.93, 0.189, 4.121], [9.342, 0.743, 5.657], [2.197, 8.753, 0.705], [1.399, 4.131, 0.973], [4.466, 9.255, 9.243], [3.542, 5.605, 8.266], [2.14, 3.174, 8.906], [6.619, 0.77, 9.629], [9.387, 3.818, 1.706], [2.446, 7.238, 6.011], [9.055, 6.683, 2.676], [0.028, 6.766, 0.236], [2.616, 0.144, 2.678], [6.845, 2.223, 1.768], [2.189, 10.027, 7.339], [5.559, 4.706, 6.384]]}}, "run_times": ["a learned potential's quench at 7 K/ps in LAMMPS, 4 melts to a run, 4 runs (400 to 403 atoms): 2,944 to 3,125 s each on 4 vCPUs (AMD EPYC, Intel Xeon).", "a learned potential's quench of 6 small cells in LAMMPS (81 atoms): 172 s on 4 vCPUs (AMD EPYC).", "r²SCAN relaxation, 6 runs (79 to 81 atoms): 51 to 128 s each on 16 vCPUs (Intel Xeon).", "r²SCAN single point, 6 runs (79 to 81 atoms): 8 to 15 s each on 16 vCPUs (Intel Xeon).", "HSE06 single point, 6 runs (79 to 81 atoms): 19 to 40 s each on 16 vCPUs (Intel Xeon)."]}